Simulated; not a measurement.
{"material": "R-3m HgIn(01-12) on R-3c Ga₂O₃(01-12)", "family": "metals on semiconductors and insulators", "design": {"substrate": "Ga2O3 R-3c", "film": "HgIn", "fit": 1}, "method": "One abrupt interface between two stoichiometric slabs in vacuum, at 0 K, with the film strained to the substrate. Indices are on the axes of each space group's standard setting. Each crystal was relaxed beforehand in r²SCAN+rVV10 in VASP. The learned potential PET-MAD ranked its faces and endings, and with D3 chose the arrangement, and but for magnetic metals and some other magnets set the film's thinning and inner displacements and each slab's far face, which DFT holds as they are. r²SCAN+rVV10 in our DFT code (PAW, 480 eV, dipole correction) relaxed up to 6 Å on each side of the interface, and the same atoms of each slab alone, for up to three pairs of endings. The values are those of the pair with the highest work of separation less the cost of its two cuts, which is the potential's less what the bare slabs gain in DFT. Band edges are those of the unstrained bulk crystals in HSE06, plus any spin–orbit shift from r²SCAN in VASP, lined up by the atoms' potentials in each slab's middle, and followed to the interface along any field there.", "check_against_measurements": {"summary": "The barriers were compared with published measurements on 249 pairs, whatever face was measured and with a pair's two barriers related by its measured gap, and were 0.45 eV off for electrons and 0.53 for holes (root mean square), with the largest misses on wide gaps. Their differences between two substrates under one metal beat predicting none, though for electrons only narrowly without the gaps of over 5 eV, but those between two metals on one substrate didn't: they were 0.44 eV off against 0.38, though 70% of those measured at 0.2 eV or more had the right sign. The works were compared with those of 62 pairs, mostly from liquid drops on ceramics or glass and then raised by 28% (the median by which the solid metals' calculated surface energies exceed their liquids' measured surface tensions), and were 0.76 J/m² too high on average, most of all on nitrides, SiC and diamond, and their differences were worse than predicting none (1.04 against 0.54 J/m²). The dipole is unchecked. Where two metals' barriers were calculated to differ by 0.65 eV or more, the measured difference was typically a third of that, so a ranking of metals is the calculation's, and may not hold in real contacts. The 25 electron barriers that were calculated at 0.6 eV or less, with 1.5 eV or more for holes, were 0.5 eV too low on average. About a fifth of the library was added after this comparison: most of its magnets, ordered alloys and semimetals, every crystal of over 24 atoms, and those with Pr, Nd or a noble gas. Eleven electron barriers with those metals, seven of them Cr's, were then 0.77 eV off, or 0.43 without Cr on BN, which was 2.2 eV too low. Three more were stopped unfinished.", "properties": {"electron barrier": {"bar": "missed, with an error in a change of substrate of 0.63 eV, against a bar of 0.40 and 1.31 for predicting no change", "least_change_taken_as_resolved": "0.65 eV"}, "hole barrier": {"bar": "missed, with an error in a change of substrate of 0.80 eV, against a bar of 0.40 and 1.71 for predicting no change", "least_change_taken_as_resolved": "0.8 eV"}}, "failed": {"a barrier's change between two metals on one substrate": "an error of 0.44 eV, against a bar of 0.40 and 0.38 for predicting no change", "work of separation": "an error in a change of 1.04 J/m², against a bar of 0.45 and 0.54 for predicting no change"}}, "known_limit": "Against measurements of liquid metals on crystals with a gap, this method's works of separation did worse than predicting no change. They are those of ideal, clean faces, and can be many times the measured ones, above all on diamond, SiC and nitrides. Our DFT code often warns that a k-mesh, which is shifted off Γ, lacks the crystal's symmetry. For 107 bulk crystals with that warning, the HSE06 gaps were within 0.1 eV of VASP's. Its effect on the slabs is untested.", "warnings": ["Nothing tests whether the two crystals would react, or whether this interface could be grown. Other faces, endings or oxygen contents can give very different values."], "substrate": {"formula": "Ga2O3", "space_group": "R-3c", "lattice_lengths_A": [4.985, 4.985, 13.421], "face": "(01-12)", "cells_in_the_ending": 1, "outer_planes_before_relaxing": "O₂, Ga₂ at 0.3 Å, O₂ at 1.1 Å, Ga₂ at 1.9 Å", "hse06_gap_eV": 4.63, "r2scan_rvv10_gap_without_spin_orbit_coupling_eV": 3.53, "spin_orbit_coupling_included": true, "bare_ionisation_energy_eV": 8.14, "bare_electron_affinity_eV": 3.51}, "film": {"formula": "HgIn", "space_group": "R-3m", "lattice_lengths_A": [3.67, 3.67, 12.975], "face": "(01-12)", "cells_in_the_ending": 1, "outer_planes_before_relaxing": "HgIn, HgIn at 2.9 Å", "note": "The lattice lengths are the unstrained crystal's, and the bare levels the strained film's.", "bare_work_function_eV": 4.07}, "fit": "3 cells of HgIn(01-12) on 2 of Ga₂O₃(01-12), with [01-1-1] along [2-1-10], in 53.0 Å² and 130 atoms; the film is strained by +3.5% and −3.4% in the plane and +0.0% along its normal", "values": {"electron_barrier_eV": 0.66, "hole_barrier_eV": 3.98, "work_of_separation_J_per_m2": 0.82, "shortest_distance_across_A": 2.29, "interface_dipole_eV": -0.09}, "standard_errors": {}, "definitions": {"electron_barrier_eV": "The substrate's conduction edge less the Fermi level.", "hole_barrier_eV": "The Fermi level less the substrate's valence edge.", "work_of_separation_J_per_m2": "The energy to part the interface into two relaxed slabs, with the film still strained.", "shortest_distance_across_A": "The shortest distance between an atom of the substrate and one of the film.", "interface_dipole_eV": "How far joining raises the film's levels against the substrate's, from where a common vacuum level puts them."}, "search": ["the learned potential PET-MAD, with D3's dispersion, relaxed 32 placings, and has a work of separation of 0.83 J/m² for this one", "Ga₂O₃ ends, before relaxing and in one cell of its face, in O₂, Ga₂ at 0.3 Å, O₂ at 1.1 Å, Ga₂ at 1.9 Å", "HgIn ends, before relaxing and in one cell of its face, in HgIn, HgIn at 2.9 Å"], "other_endings": [], "bonding": "shortest distance across 2.29 Å (In–O, the film's atom first); contacts within 1.17 times their covalent radii and 0.7 Å of both atoms' shortest: In–O 3.8 per nm² at 2.29–2.33 Å, Hg–Ga 3.8 per nm² at 2.77–2.86 Å", "structure": {"cell_A": [[4.985, 0.0, 0.0], [0.0, 10.639, 0.0], [0.0, 0.0, 44.8]], "symbols": "O O Ga Ga O O Ga Ga O O O O Ga Ga O O Ga Ga O O O O Ga Ga O O Ga Ga O O O O Ga Ga O O Ga Ga O O O O Ga Ga O O Ga Ga O O O O Ga Ga O O Ga Ga O O O O Ga Ga O O Ga Ga O O O O Ga Ga O O Ga Ga O O O O Ga Ga O O Ga Ga O O O O Ga Ga O O Ga Ga O O Hg In Hg In Hg In Hg In Hg In Hg In Hg In Hg In Hg In Hg In Hg In Hg In Hg In Hg In Hg In", "substrate_atoms": 100, "positions_from_the_learned_potential_A": [[0.73, 3.52, 7.02], [1.76, 0.87, 7.02], [2.32, 2.64, 7.44], [0.18, 5.3, 7.44], [4.03, 1.43, 8.0], [3.45, 4.09, 8.0], [4.94, 2.93, 8.82], [2.54, 0.27, 8.82], [1.71, 2.19, 9.25], [0.78, 4.85, 9.25], [3.26, 0.43, 10.6], [4.22, 3.09, 10.6], [0.0, 4.99, 10.97], [2.49, 2.33, 10.97], [1.51, 3.79, 11.73], [0.98, 1.13, 11.73], [2.49, 5.26, 12.49], [4.99, 2.6, 12.49], [4.23, 4.5, 12.83], [3.25, 1.84, 12.83], [0.76, 2.76, 14.26], [1.74, 0.1, 14.26], [2.49, 2.0, 14.6], [4.99, 4.66, 14.6], [4.01, 0.81, 15.36], [3.47, 3.47, 15.36], [4.99, 2.28, 16.12], [2.49, 4.94, 16.12], [1.74, 1.52, 16.46], [0.76, 4.18, 16.46], [3.25, 5.1, 17.89], [4.23, 2.44, 17.89], [4.99, 4.33, 18.23], [2.49, 1.67, 18.23], [1.52, 3.14, 19.01], [0.98, 0.47, 19.0], [2.49, 4.61, 19.74], [4.98, 1.96, 19.71], [4.22, 3.85, 20.14], [3.27, 1.18, 20.1], [0.76, 2.06, 21.47], [1.74, 4.75, 21.53], [2.49, 1.34, 21.82], [4.97, 4.03, 21.88], [3.96, 0.13, 22.72], [3.45, 2.77, 22.67], [0.05, 1.65, 23.25], [2.4, 4.26, 23.4], [1.69, 0.78, 23.75], [0.74, 3.4, 23.69], [0.73, 8.84, 7.02], [1.76, 6.18, 7.02], [2.32, 7.96, 7.44], [0.18, 10.62, 7.44], [4.03, 6.75, 8.0], [3.45, 9.41, 8.0], [4.94, 8.25, 8.82], [2.54, 5.59, 8.82], [1.71, 7.51, 9.25], [0.78, 10.17, 9.25], [3.26, 5.75, 10.6], [4.22, 8.41, 10.6], [0.0, 10.3, 10.97], [2.49, 7.65, 10.97], [1.51, 9.11, 11.73], [0.98, 6.45, 11.73], [2.49, 10.58, 12.49], [4.99, 7.92, 12.49], [4.23, 9.82, 12.83], [3.25, 7.16, 12.83], [0.76, 8.08, 14.26], [1.74, 5.42, 14.26], [2.49, 7.32, 14.6], [4.99, 9.98, 14.6], [4.01, 6.13, 15.36], [3.47, 8.79, 15.36], [4.99, 7.6, 16.12], [2.49, 10.26, 16.12], [1.74, 6.84, 16.46], [0.76, 9.5, 16.46], [3.25, 10.42, 17.89], [4.23, 7.76, 17.89], [4.99, 9.65, 18.23], [2.49, 6.99, 18.23], [1.51, 8.45, 19.01], [0.98, 5.79, 19.01], [2.49, 9.93, 19.72], [4.98, 7.26, 19.73], [4.21, 9.16, 20.13], [3.26, 6.5, 20.12], [0.75, 7.39, 21.5], [1.71, 10.09, 21.49], [2.49, 6.63, 21.86], [4.96, 9.32, 21.87], [3.97, 5.48, 22.72], [3.42, 8.1, 22.72], [0.05, 7.0, 23.32], [2.35, 9.61, 23.28], [1.64, 6.07, 23.79], [0.73, 8.78, 23.68], [4.76, 7.51, 37.78], [2.27, 9.29, 37.47], [0.77, 9.25, 34.82], [3.29, 7.48, 34.74], [2.27, 7.48, 31.96], [4.76, 9.25, 31.96], [3.81, 9.41, 29.23], [0.88, 7.08, 29.31], [4.21, 7.65, 26.17], [1.78, 9.16, 27.18], [4.76, 0.42, 37.78], [2.27, 2.19, 37.47], [0.77, 2.16, 34.82], [3.29, 0.39, 34.74], [2.27, 0.38, 31.96], [4.76, 2.16, 31.96], [3.69, 2.48, 29.08], [1.21, 0.83, 29.25], [4.52, 0.2, 26.27], [2.11, 1.62, 25.79], [4.76, 3.96, 37.78], [2.27, 5.74, 37.47], [0.77, 5.71, 34.82], [3.29, 3.94, 34.74], [2.27, 3.93, 31.96], [4.76, 5.7, 31.96], [3.41, 5.49, 29.1], [1.15, 3.8, 27.85], [3.98, 4.09, 25.75], [1.73, 6.17, 26.0]], "relaxed_positions_A": [[0.73, 3.52, 7.02], [1.76, 0.87, 7.02], [2.32, 2.64, 7.44], [0.18, 5.3, 7.44], [4.03, 1.43, 8.0], [3.45, 4.09, 8.0], [4.94, 2.93, 8.82], [2.54, 0.27, 8.82], [1.71, 2.19, 9.25], [0.78, 4.85, 9.25], [3.26, 0.43, 10.6], [4.22, 3.09, 10.6], [0.0, 4.99, 10.97], [2.49, 2.33, 10.97], [1.51, 3.79, 11.73], [0.98, 1.13, 11.73], [2.49, 5.26, 12.49], [4.99, 2.6, 12.49], [4.23, 4.5, 12.83], [3.25, 1.84, 12.83], [0.76, 2.76, 14.26], [1.74, 0.1, 14.26], [2.49, 2.0, 14.6], [4.99, 4.66, 14.6], [4.01, 0.81, 15.36], [3.47, 3.47, 15.36], [4.99, 2.28, 16.12], [2.49, 4.94, 16.12], [1.74, 1.52, 16.46], [0.76, 4.18, 16.46], [3.25, 5.1, 17.89], [4.23, 2.44, 17.89], [4.99, 4.33, 18.23], [2.49, 1.67, 18.23], [1.52, 3.15, 18.98], [0.98, 0.48, 18.97], [2.5, 4.61, 19.75], [4.98, 1.96, 19.73], [4.23, 3.86, 20.11], [3.26, 1.19, 20.08], [0.75, 2.08, 21.46], [1.75, 4.75, 21.51], [2.49, 1.36, 21.83], [4.99, 4.03, 21.88], [3.98, 0.14, 22.65], [3.48, 2.79, 22.64], [0.04, 1.65, 23.28], [2.45, 4.29, 23.4], [1.72, 0.83, 23.67], [0.77, 3.42, 23.68], [0.73, 8.84, 7.02], [1.76, 6.18, 7.02], [2.32, 7.96, 7.44], [0.18, 10.62, 7.44], [4.03, 6.75, 8.0], [3.45, 9.41, 8.0], [4.94, 8.25, 8.82], [2.54, 5.59, 8.82], [1.71, 7.51, 9.25], [0.78, 10.17, 9.25], [3.26, 5.75, 10.6], [4.22, 8.41, 10.6], [0.0, 10.3, 10.97], [2.49, 7.65, 10.97], [1.51, 9.11, 11.73], [0.98, 6.45, 11.73], [2.49, 10.58, 12.49], [4.99, 7.92, 12.49], [4.23, 9.82, 12.83], [3.25, 7.16, 12.83], [0.76, 8.08, 14.26], [1.74, 5.42, 14.26], [2.49, 7.32, 14.6], [4.99, 9.98, 14.6], [4.01, 6.13, 15.36], [3.47, 8.79, 15.36], [4.99, 7.6, 16.12], [2.49, 10.26, 16.12], [1.74, 6.84, 16.46], [0.76, 9.5, 16.46], [3.25, 10.42, 17.89], [4.23, 7.76, 17.89], [4.99, 9.65, 18.23], [2.49, 6.99, 18.23], [1.51, 8.46, 18.98], [0.98, 5.8, 18.98], [2.5, 9.92, 19.73], [4.98, 7.26, 19.74], [4.23, 9.17, 20.11], [3.25, 6.51, 20.11], [0.76, 7.39, 21.49], [1.73, 10.09, 21.46], [2.49, 6.64, 21.88], [4.98, 9.32, 21.87], [4.0, 5.49, 22.68], [3.45, 8.13, 22.68], [0.05, 7.01, 23.35], [2.4, 9.64, 23.28], [1.68, 6.1, 23.75], [0.77, 8.81, 23.64], [4.48, 7.53, 37.54], [1.98, 9.3, 37.23], [0.48, 9.27, 34.57], [3.01, 7.5, 34.5], [1.99, 7.49, 31.71], [4.48, 9.27, 31.71], [3.19, 9.22, 29.12], [0.59, 7.27, 29.06], [4.16, 7.66, 26.0], [1.75, 9.26, 26.62], [4.48, 0.44, 37.54], [1.98, 2.21, 37.23], [0.48, 2.18, 34.57], [3.01, 0.41, 34.5], [1.99, 0.4, 31.71], [4.48, 2.17, 31.71], [3.2, 2.28, 28.97], [0.66, 0.54, 29.04], [4.42, 0.29, 25.96], [2.03, 1.86, 25.74], [4.48, 3.98, 37.54], [1.98, 5.76, 37.23], [0.48, 5.72, 34.57], [3.01, 3.96, 34.5], [1.99, 3.95, 31.71], [4.48, 5.72, 31.71], [3.14, 5.44, 29.0], [0.77, 3.77, 28.07], [4.0, 4.17, 25.7], [1.67, 6.08, 26.04]], "largest_force_eV_per_A": 0.071}, "run_times": ["structure search with the learned potential PET-MAD and D3 (130 atoms): 380 s on 16 vCPUs (Intel Xeon).", "r²SCAN+rVV10 potentials and edges of a bulk crystal in our DFT code (10 atoms): 5 s on 16 vCPUs (AMD EPYC).", "HSE06 band edges of a bulk crystal in our DFT code (10 atoms): 7 s on 16 vCPUs (AMD EPYC).", "r²SCAN+rVV10 relaxation of a slab in our DFT code, 3 runs (30 to 130 atoms): 25 to 1,173 s each on 16 vCPUs (AMD EPYC, Intel Xeon).", "r²SCAN+rVV10 single point of a slab in our DFT code (130 atoms): 342 s on 60 vCPUs (AMD EPYC).", "r²SCAN+rVV10 single point of a slab in our DFT code, 2 runs (30 to 100 atoms): 38 to 354 s each on 16 vCPUs (Intel Xeon)."]}